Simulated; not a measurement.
{"material": "amorphous As₁₆Te₈₄", "family": "chalcogenide glasses", "design": {"Ge": 0, "As": 16, "Sb": 0, "Si": 0, "Ga": 0, "chalcogens": {"Te": 100}}, "nominal_atomic_percent": {"As": 16, "Te": 84.0}, "method": "One small cell of this glass, which a learned potential quenched from the melt. r²SCAN-D3 in the DFT code relaxed the atoms without spin, in a cell whose volume the potential had set, and HSE06 was run on the result. A gap lies between a cell's highest filled and lowest empty levels at Γ. The gap without tail states leaves about four orbitals per hundred atoms out of each band. The formation energy is from the elements' crystals, with no correction. The quench is many orders of magnitude faster than any real melt's, and the glass has no hydrogen or pores, so a deposited film may be denser or lighter. This composition may crystallise or unmix when it is really melted. In tests r²SCAN-D3 lowered the potential's resting cells by 20 to 75 meV/atom, so the potential's structures are approximate.", "check_against_measurements": "None of these values has been checked against measurements.", "atoms_in_the_cell": {"As": 12, "Te": 65}, "shows_crystalline_order": false, "formation_energy_ev_per_atom": 0.106, "r2scan_gap_ev": 0.549, "r2scan_gap_without_tail_states_ev": 0.899, "hse06_gap_ev": 0.728, "hse06_gap_without_tail_states_ev": 1.203, "relaxation": {"converged": true, "steps": 19, "energy_change_ev": -3.61, "largest_force_left_ev_per_angstrom": 0.047}, "structure_from_the_learned_potential": {"cubic_cell_side_angstrom": 13.865, "positions_angstrom": {"As": [[12.502, 0.975, 8.306], [5.818, 7.4, 11.286], [9.479, 4.65, 2.981], [0.898, 12.225, 0.253], [8.393, 0.984, 0.555], [0.987, 0.396, 11.037], [6.878, 9.046, 4.204], [13.31, 10.966, 8.362], [7.884, 12.21, 11.227], [1.379, 13.396, 3.682], [2.673, 13.409, 1.545], [13.579, 0.396, 13.212]], "Te": [[13.845, 1.803, 3.315], [10.763, 7.052, 2.52], [9.465, 8.946, 11.256], [10.99, 10.933, 0.149], [6.456, 2.522, 6.287], [1.305, 2.239, 0.422], [10.374, 3.72, 5.277], [10.793, 7.964, 5.592], [0.6, 6.247, 3.103], [9.469, 0.283, 12.119], [11.101, 0.218, 6.234], [7.653, 0.045, 7.212], [11.937, 3.076, 11.535], [12.068, 12.741, 9.905], [12.347, 5.619, 6.094], [3.541, 5.258, 8.504], [11.348, 0.938, 1.986], [2.249, 3.714, 4.346], [3.385, 7.796, 4.971], [0.776, 3.418, 6.681], [2.349, 12.192, 11.915], [8.114, 5.186, 8.795], [13.57, 9.146, 3.027], [4.938, 9.882, 11.133], [2.785, 9.168, 0.771], [5.633, 3.303, 1.978], [2.747, 2.304, 11.737], [5.781, 13.782, 10.704], [6.635, 11.051, 13.234], [6.863, 3.762, 10.812], [3.451, 0.33, 5.142], [7.57, 6.703, 5.263], [0.762, 6.197, 0.347], [8.703, 10.875, 7.713], [5.092, 5.314, 5.095], [5.339, 12.687, 8.165], [6.186, 13.374, 3.361], [8.283, 12.416, 1.703], [4.918, 7.408, 0.984], [4.71, 2.764, 9.112], [6.496, 7.447, 8.734], [5.092, 9.75, 6.007], [8.409, 7.841, 1.256], [11.163, 3.659, 1.201], [10.442, 8.76, 8.551], [0.665, 7.438, 7.518], [12.235, 11.779, 2.502], [7.844, 1.925, 3.861], [5.857, 1.555, 13.659], [8.086, 5.592, 13.453], [0.45, 4.422, 10.842], [3.587, 4.958, 0.717], [12.849, 6.829, 9.766], [12.716, 8.625, 13.695], [2.749, 8.91, 9.008], [1.316, 10.031, 5.08], [1.838, 0.825, 7.435], [12.738, 11.825, 5.889], [4.144, 11.237, 2.163], [8.944, 10.593, 4.949], [0.103, 9.124, 11.285], [2.088, 11.566, 8.257], [10.273, 6.339, 11.841], [3.406, 6.185, 11.138], [10.737, 2.826, 9.036]]}}, "structure_relaxed_by_dft": {"cubic_cell_side_angstrom": 13.865, "positions_angstrom": {"As": [[12.665, 0.648, 8.504], [6.061, 7.509, 11.228], [9.547, 4.561, 3.055], [0.842, 12.222, 0.682], [8.372, 1.162, 0.529], [0.762, 13.829, 11.257], [6.7, 8.603, 4.161], [12.897, 10.783, 8.136], [7.551, 12.058, 11.555], [1.624, 13.696, 3.766], [2.803, 13.445, 1.597], [13.488, 0.304, 13.482]], "Te": [[0.029, 1.937, 3.157], [11.05, 6.684, 2.263], [9.012, 9.142, 11.041], [11.362, 11.119, 13.284], [6.698, 2.521, 6.47], [1.189, 2.314, 0.403], [10.519, 3.794, 5.375], [10.834, 8.163, 5.3], [0.284, 6.033, 3.34], [9.358, 0.059, 12.24], [11.677, 0.57, 6.076], [7.865, 0.092, 7.425], [12.12, 3.193, 11.479], [11.509, 12.381, 9.607], [12.372, 5.872, 6.087], [3.583, 5.185, 8.819], [11.34, 0.8, 2.306], [2.248, 4.032, 4.051], [2.896, 8.065, 4.887], [0.935, 3.792, 6.612], [2.007, 11.706, 12.243], [8.337, 5.3, 8.815], [13.582, 9.312, 2.418], [5.092, 9.948, 11.201], [2.455, 8.741, 0.995], [5.965, 3.531, 2.535], [2.395, 2.041, 11.536], [5.543, 13.65, 10.907], [6.31, 10.999, 13.633], [7.199, 3.782, 10.941], [3.668, 1.118, 4.946], [7.806, 6.464, 5.265], [0.957, 6.408, 0.568], [8.353, 10.489, 7.54], [5.34, 5.217, 4.956], [5.532, 12.804, 8.271], [6.019, 13.178, 3.548], [8.034, 12.633, 1.677], [4.899, 7.183, 0.662], [5.174, 2.853, 9.278], [6.57, 7.384, 8.652], [5.026, 9.483, 5.998], [8.865, 8.133, 1.325], [11.16, 3.391, 1.314], [10.474, 8.688, 8.083], [1.22, 7.368, 7.483], [11.277, 11.093, 2.204], [8.222, 1.895, 4.115], [6.017, 2.043, 13.73], [8.13, 5.993, 13.64], [0.697, 4.254, 10.421], [3.774, 4.691, 1.079], [13.086, 6.835, 9.627], [12.476, 8.497, 13.37], [2.555, 9.359, 8.929], [0.921, 10.176, 4.869], [2.347, 1.425, 7.366], [12.108, 11.662, 5.732], [3.968, 11.38, 2.84], [8.595, 10.38, 4.804], [0.363, 8.999, 11.177], [1.668, 11.868, 8.002], [10.009, 6.694, 11.548], [3.717, 6.217, 11.344], [10.932, 2.504, 9.104]]}}, "run_times": ["a learned potential's quench at 0.5 K/ps in LAMMPS, 4 melts to a run, 4 runs (400 atoms): 4,820 to 6,096 s each on 4 vCPUs (AMD EPYC).", "a learned potential's quench of 6 small cells in LAMMPS (77 atoms): 181 s on 4 vCPUs (AMD EPYC).", "r²SCAN-D3 relaxation, 6 runs (77 to 83 atoms): 286 to 780 s each on 16 vCPUs (Intel Xeon).", "r²SCAN-D3 single point, 6 runs (77 to 83 atoms): 12 to 41 s each on 16 vCPUs (Intel Xeon).", "HSE06 single point, 6 runs (77 to 83 atoms): 37 to 104 s each on 16 vCPUs (Intel Xeon)."]}